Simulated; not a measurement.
{"material": "Fm-3m CdO(100) on Immm Li₂PdO₂(001)", "family": "junctions of semiconductors and insulators", "design": {"substrate": "Li2PdO2", "film": "CdO", "fit": 1}, "method": "One abrupt interface between two stoichiometric slabs in vacuum, at 0 K, with the film strained to the substrate. Indices are on the axes of each space group's standard setting. Each crystal was relaxed beforehand in r²SCAN+rVV10 in VASP. The learned potential PET-MAD ranked its faces and endings, and with D3 chose the arrangement, and but for magnetic metals and some other magnets set the film's thinning and inner displacements and each slab's far face, which DFT holds as they are. r²SCAN+rVV10 in our DFT code (PAW, 480 eV, dipole correction) relaxed up to 6 Å on each side of the interface, and the same atoms of each slab alone, for up to three pairs of endings. The values are those of the pair with the highest work of separation less the cost of its two cuts, which is the potential's less what the bare slabs gain in DFT. Band edges are those of the unstrained bulk crystals in HSE06, plus any spin–orbit shift from r²SCAN in VASP, lined up by the atoms' potentials in each slab's middle, and followed to the interface along any field there.", "check_against_measurements": {"summary": "The valence offsets were compared with published measurements on 103 pairs, whatever face was measured, and the conduction offsets on 40, many of them derived from measured gaps. They were 0.91 and 0.93 eV off (root mean square). Half of the valence offsets were within 0.38 eV, but 19 missed by over 1 eV, and the worst by 3.9 eV. Sorted afterwards, those with a face that is said to be made neutral by a partly filled plane, or with a warning of a field, did no better than predicting no change, and those with a gap of over 6 eV were about 1.2 eV off. The work and the dipole are unchecked. About a fifth of the library was added after this comparison: most of its magnets, ordered alloys and semimetals, every crystal of over 24 atoms, and those with Pr, Nd or a noble gas.", "properties": {"valence offset": {"bar": "missed, with a mean error in a change of 0.92 eV, against a bar of 0.35 and 1.76 for predicting no change", "least_change_taken_as_resolved": "0.95 eV"}, "conduction offset": {"bar": "missed, with a mean error in a change of 0.70 eV, against a bar of 0.35 and 1.42 for predicting no change", "least_change_taken_as_resolved": "0.95 eV"}}}, "known_limit": "Our DFT code often warns that a k-mesh, which is shifted off Γ, lacks the crystal's symmetry. For 107 bulk crystals with that warning, the HSE06 gaps were within 0.1 eV of VASP's. Its effect on the slabs is untested.", "warnings": ["Nothing tests how far the two crystals would react in time, or whether this interface could be grown. Other faces, endings or oxygen contents can give very different values."], "caution": "Some of these results are doubtful; see the notes after them.", "substrate": {"formula": "Li2PdO2", "space_group": "Immm", "lattice_lengths_A": [2.988, 3.732, 9.159], "face": "(001)", "cells_in_the_ending": 1, "outer_planes_before_relaxing": "Li, O at 0.4 Å, Pd at 1.8 Å", "on_the_relaxed_bare_face": "each element's outermost atom lies at a depth of 0.0 Å for Li, 0.2 Å for O and 1.5 Å for Pd", "hse06_gap_eV": 3.25, "r2scan_rvv10_gap_without_spin_orbit_coupling_eV": 1.61, "spin_orbit_coupling_included": true, "bare_ionisation_energy_eV": 5.13, "bare_electron_affinity_eV": 1.88}, "film": {"formula": "CdO", "space_group": "Fm-3m", "lattice_lengths_A": [4.706, 4.706, 4.706], "face": "(100)", "cells_in_the_ending": 1, "outer_planes_before_relaxing": "CdO, CdO at 2.4 Å", "on_the_relaxed_bare_face": "each element's outermost atom lies at a depth of 0.0 Å for O and 0.0 Å for Cd", "note": "The lattice lengths are the unstrained crystal's, and the bare levels the strained film's.", "hse06_gap_eV": 0.88, "r2scan_rvv10_gap_without_spin_orbit_coupling_eV": 0.06, "spin_orbit_coupling_included": true, "bare_ionisation_energy_eV": 5.74, "bare_electron_affinity_eV": 4.86}, "fit": "6 cells of CdO(100) on 6 of Li₂PdO₂(001), with [03-1] along [010], in 66.9 Å² and 270 atoms; the film is strained by +4.6% and −3.7% in the plane and −0.1% along its normal", "values": {"valence_offset_eV": -0.18, "conduction_offset_eV": -2.55, "work_of_separation_J_per_m2": 1.04, "shortest_distance_across_A": 1.93, "interface_dipole_eV": 0.43, "alignment": "staggered (type II), with the lower conduction edge in CdO and the higher valence edge in Li₂PdO₂"}, "standard_errors": {"valence_offset_eV": 0.2, "conduction_offset_eV": 0.2, "interface_dipole_eV": 0.2}, "definitions": {"valence_offset_eV": "The film's valence edge less the substrate's.", "conduction_offset_eV": "The film's conduction edge less the substrate's.", "work_of_separation_J_per_m2": "The energy to part the interface into two relaxed slabs, with the film still strained.", "shortest_distance_across_A": "The shortest distance between an atom of the substrate and one of the film.", "interface_dipole_eV": "How far joining raises the film's levels against the substrate's, from where a common vacuum level puts them.", "standard_errors": "Rough allowances for tied endings, a field in a slab, charge in r²SCAN's bands or a semimetal's gap on the k-mesh. They aren't statistical, and leave out the method's own error."}, "search": ["the learned potential PET-MAD, with D3's dispersion, relaxed 32 placings, and has a work of separation of 1.15 J/m² for this one", "Li₂PdO₂ ends, before relaxing and in one cell of its face, in Li, O at 0.4 Å, Pd at 1.8 Å", "CdO ends, before relaxing and in one cell of its face, in CdO, CdO at 2.4 Å"], "other_endings": [], "bonding": "shortest distance across 1.93 Å (O–Li, the film's atom first); contacts within 1.17 times their covalent radii and 0.7 Å of both atoms' shortest: O–Li 9.0 per nm² at 1.93–2.14 Å, Cd–O 4.5 per nm² at 2.34–2.40 Å, Cd–Li 6.0 per nm² at 2.57–2.68 Å", "structure": {"cell_A": [[0.0, 7.464, 0.0], [-8.965, -3.732, 0.0], [0.0, 0.0, 57.6]], "symbols": "Li O Pd O Li Li O Pd O Li Li O Pd O Li Li O Pd O Li Li O Pd O Li Li O Pd O Li Li O Pd O Li Li O Pd O Li Li O Pd O Li Li O Pd O Li Li O Pd O Li Li O Pd O Li Li O Pd O Li Li O Pd O Li Li O Pd O Li Li O Pd O Li Li O Pd O Li Li O Pd O Li Li O Pd O Li Li O Pd O Li Li O Pd O Li Li O Pd O Li Li O Pd O Li Li O Pd O Li Li O Pd O Li Li O Pd O Li Li O Pd O Li Li O Pd O Li Li O Pd O Li Li O Pd O Li Cd O Cd O Cd O Cd O Cd O Cd O Cd O Cd O Cd O Cd O Cd O Cd O Cd O Cd O Cd O Cd O Cd O Cd O Cd O Cd O Cd O Cd O Cd O Cd O Cd O Cd O Cd O Cd O Cd O Cd O Cd O Cd O Cd O Cd O Cd O Cd O Cd O Cd O Cd O Cd O Cd O Cd O Cd O Cd O Cd O Cd O Cd O Cd O Cd O Cd O Cd O Cd O Cd O Cd O Cd O Cd O Cd O Cd O Cd O Cd O", "substrate_atoms": 150, "positions_from_the_learned_potential_A": [[-4.49, 1.86, 6.5], [-4.48, -0.01, 6.63], [-5.98, -0.0, 7.99], [-4.48, 3.73, 9.39], [-4.48, 1.86, 9.85], [-5.97, -0.0, 10.74], [-5.98, 1.86, 11.19], [-4.48, 1.87, 12.57], [-5.98, 1.87, 13.96], [-5.98, 3.73, 14.41], [-4.48, 1.87, 15.32], [-4.48, 0.0, 15.77], [-5.98, -0.0, 17.15], [-4.48, 3.73, 18.54], [-4.48, 1.87, 18.99], [-2.99, 0.0, 19.9], [-2.99, 1.87, 20.34], [-4.48, 1.87, 21.73], [-5.98, 1.91, 23.11], [-5.98, 3.78, 23.58], [-4.48, 1.96, 24.48], [-4.5, 0.13, 24.85], [-5.95, 0.19, 26.28], [-4.56, 4.19, 27.66], [-4.8, 2.31, 27.9], [-4.49, 5.59, 6.5], [-4.48, 3.72, 6.63], [-5.98, 3.73, 7.99], [-4.48, -0.0, 9.39], [-4.48, 5.59, 9.85], [-5.97, 3.73, 10.74], [-5.98, -1.87, 11.19], [-4.48, 5.6, 12.57], [-5.98, -1.87, 13.96], [-5.98, -0.0, 14.41], [-4.48, -1.87, 15.32], [-4.48, 3.73, 15.77], [-5.98, 3.73, 17.15], [-4.48, -0.0, 18.54], [-4.48, 5.6, 18.99], [-2.99, 3.73, 19.9], [-2.99, 5.6, 20.34], [-4.48, 5.6, 21.73], [-5.98, -1.83, 23.11], [-5.98, 0.04, 23.56], [-4.48, -1.78, 24.48], [-4.48, 3.87, 24.96], [-6.02, 3.93, 26.31], [-4.39, 0.47, 27.55], [-4.52, -1.31, 28.09], [-1.5, 1.86, 6.5], [-1.5, -0.01, 6.63], [-2.99, -0.0, 7.99], [-1.5, 3.73, 9.39], [-1.5, 1.86, 9.85], [-2.99, -0.0, 10.74], [-2.99, 1.86, 11.19], [-1.49, 1.87, 12.57], [-2.99, 1.87, 13.96], [-2.99, 3.73, 14.41], [-1.49, 1.87, 15.32], [-1.49, 0.0, 15.77], [-2.99, 0.0, 17.15], [-1.49, 3.73, 18.54], [-1.49, 1.87, 18.99], [-0.0, 0.0, 19.9], [-0.0, 1.87, 20.34], [-1.49, 1.87, 21.73], [-2.99, 1.88, 23.11], [-2.98, 3.73, 23.62], [-1.5, 1.77, 24.48], [-1.49, -0.15, 24.82], [-2.98, -0.02, 26.2], [-1.47, 3.31, 27.69], [-1.81, 1.28, 28.13], [-1.5, 5.59, 6.5], [-1.5, 3.72, 6.63], [-2.99, 3.73, 7.99], [-1.5, -0.0, 9.39], [-1.5, 5.59, 9.85], [-2.99, 3.73, 10.74], [-2.99, 5.59, 11.19], [-1.49, 5.6, 12.57], [-2.99, 5.6, 13.96], [-2.99, -0.0, 14.41], [-1.49, 5.6, 15.32], [-1.49, 3.73, 15.77], [-2.99, 3.73, 17.15], [-1.49, -0.0, 18.54], [-1.49, 5.6, 18.99], [-0.0, 3.73, 19.9], [-0.0, 5.6, 20.34], [-1.49, 5.6, 21.73], [-2.99, 5.58, 23.11], [-2.98, -0.0, 23.52], [-1.49, 5.49, 24.48], [-1.51, 3.59, 24.98], [-3.0, 3.75, 26.39], [-1.52, -0.45, 27.53], [-1.05, 5.18, 28.02], [-7.48, -1.87, 6.5], [-7.47, 3.72, 6.63], [-0.0, 7.46, 7.99], [-7.47, -0.0, 9.39], [-7.47, -1.87, 9.85], [-8.96, 3.73, 10.74], [-8.97, -1.87, 11.19], [-7.47, -1.87, 12.57], [-8.97, -1.87, 13.96], [-8.97, -0.0, 14.41], [-7.47, -1.87, 15.32], [-7.47, 3.73, 15.77], [-8.97, 3.73, 17.15], [-7.47, -0.0, 18.54], [-7.47, -1.87, 18.99], [-5.98, 3.73, 19.9], [-5.98, -1.87, 20.34], [-7.47, -1.87, 21.73], [-0.0, 1.85, 23.11], [-8.96, -0.04, 23.6], [-7.47, -1.85, 24.46], [-7.46, 3.75, 24.88], [-0.02, 7.33, 26.24], [-7.41, 0.07, 27.67], [-7.66, -1.83, 28.09], [-7.48, 1.86, 6.5], [-7.47, -0.01, 6.63], [-0.0, 3.73, 7.99], [-7.47, 3.73, 9.39], [-7.47, 1.86, 9.85], [-8.96, -0.0, 10.74], [-8.97, 1.86, 11.19], [-7.47, 1.87, 12.57], [-8.97, 1.87, 13.96], [-8.97, 3.73, 14.41], [-7.47, 1.87, 15.32], [-7.47, 0.0, 15.77], [-8.97, 0.0, 17.15], [-7.47, 3.73, 18.54], [-7.47, 1.87, 18.99], [-5.98, 0.0, 19.9], [-5.98, 1.87, 20.34], [-7.47, 1.87, 21.73], [-8.96, 1.82, 23.11], [-8.96, 3.7, 23.54], [-7.48, 1.88, 24.48], [-7.48, 0.01, 24.93], [-8.95, -0.16, 26.34], [-7.56, 3.78, 27.64], [-7.27, 1.97, 28.1], [-0.26, 4.92, 51.09], [-6.99, 0.26, 51.1], [-6.99, 0.25, 48.78], [-0.27, 4.92, 48.77], [-0.26, 4.92, 46.45], [-6.99, 0.26, 46.45], [-6.99, 0.26, 44.1], [-0.26, 4.92, 44.1], [-0.26, 4.92, 41.75], [-6.99, 0.26, 41.75], [-6.99, 0.26, 39.4], [-0.26, 4.92, 39.4], [-0.26, 4.92, 37.05], [-6.99, 0.26, 37.05], [-6.99, 0.26, 34.7], [-0.26, 4.92, 34.7], [-0.25, 4.97, 32.35], [-6.99, 0.28, 32.28], [-6.84, 0.13, 30.0], [-0.36, 5.2, 29.85], [-1.76, 0.57, 51.09], [-8.48, 3.37, 51.1], [-8.48, 3.36, 48.78], [-1.76, 0.57, 48.77], [-1.76, 0.57, 46.45], [-8.48, 3.37, 46.45], [-8.48, 3.37, 44.1], [-1.76, 0.57, 44.1], [-1.76, 0.57, 41.75], [-8.48, 3.37, 41.75], [-8.48, 3.37, 39.4], [-1.76, 0.57, 39.4], [-1.76, 0.57, 37.05], [-8.48, 3.37, 37.05], [-8.48, 3.37, 34.7], [-1.76, 0.57, 34.7], [-1.74, 0.62, 32.39], [-8.45, 3.36, 32.29], [-8.65, 3.55, 29.96], [-1.84, 0.74, 30.05], [-3.25, 3.68, 51.09], [-1.01, 2.74, 51.1], [-1.01, 2.74, 48.78], [-3.25, 3.68, 48.77], [-3.25, 3.68, 46.45], [-1.01, 2.74, 46.45], [-1.01, 2.74, 44.1], [-3.25, 3.68, 44.1], [-3.25, 3.68, 41.75], [-1.01, 2.74, 41.75], [-1.01, 2.74, 39.4], [-3.25, 3.68, 39.4], [-3.25, 3.68, 37.05], [-1.01, 2.74, 37.05], [-1.01, 2.74, 34.7], [-3.25, 3.68, 34.7], [-3.24, 3.66, 32.44], [-0.96, 2.79, 32.38], [-1.03, 2.97, 30.05], [-3.2, 3.65, 30.22], [-4.74, -0.68, 51.09], [-2.51, 5.85, 51.1], [-2.5, 5.85, 48.78], [-4.75, -0.68, 48.77], [-4.75, -0.68, 46.45], [-2.51, 5.85, 46.45], [-2.51, 5.85, 44.1], [-4.75, -0.68, 44.1], [-4.75, -0.68, 41.75], [-2.51, 5.85, 41.75], [-2.51, 5.85, 39.4], [-4.75, -0.68, 39.4], [-4.75, -0.68, 37.05], [-2.51, 5.85, 37.05], [-2.51, 5.85, 34.7], [-4.75, -0.68, 34.7], [-4.76, -0.75, 32.39], [-2.49, 5.91, 32.41], [-2.54, 5.89, 30.15], [-4.73, -0.96, 30.01], [-6.24, 2.43, 51.09], [-4.0, 1.5, 51.1], [-4.0, 1.5, 48.78], [-6.24, 2.43, 48.77], [-6.24, 2.43, 46.45], [-4.0, 1.5, 46.45], [-4.0, 1.5, 44.1], [-6.24, 2.43, 44.1], [-6.24, 2.43, 41.75], [-4.0, 1.5, 41.75], [-4.0, 1.5, 39.4], [-6.24, 2.43, 39.4], [-6.24, 2.43, 37.05], [-4.0, 1.5, 37.05], [-4.0, 1.5, 34.7], [-6.24, 2.43, 34.7], [-6.25, 2.41, 32.38], [-4.06, 1.45, 32.4], [-3.95, 1.38, 30.15], [-5.99, 2.18, 29.61], [-7.73, -1.92, 51.09], [-5.5, 4.61, 51.1], [-5.49, 4.61, 48.78], [-7.74, -1.92, 48.77], [-7.74, -1.92, 46.45], [-5.49, 4.61, 46.45], [-5.49, 4.61, 44.1], [-7.74, -1.92, 44.1], [-7.74, -1.92, 41.75], [-5.49, 4.61, 41.75], [-5.49, 4.61, 39.4], [-7.74, -1.92, 39.4], [-7.74, -1.92, 37.05], [-5.49, 4.61, 37.05], [-5.49, 4.61, 34.7], [-7.74, -1.92, 34.7], [-7.73, -1.92, 32.35], [-5.55, 4.55, 32.32], [-5.39, 4.34, 30.0], [-7.88, -1.85, 29.98]], "relaxed_positions_A": [[-4.49, 1.86, 6.5], [-4.48, -0.01, 6.63], [-5.98, -0.0, 7.99], [-4.48, 3.73, 9.39], [-4.48, 1.86, 9.85], [-5.97, -0.0, 10.74], [-5.98, 1.86, 11.19], [-4.48, 1.87, 12.57], [-5.98, 1.87, 13.96], [-5.98, 3.73, 14.41], [-4.48, 1.87, 15.32], [-4.48, 0.0, 15.77], [-5.98, 0.0, 17.15], [-4.48, 3.73, 18.54], [-4.48, 1.87, 18.99], [-2.99, 0.0, 19.9], [-2.99, 1.87, 20.34], [-4.48, 1.87, 21.73], [-5.98, 1.91, 23.12], [-5.99, 3.78, 23.58], [-4.48, 1.97, 24.48], [-4.49, 0.14, 24.88], [-5.94, 0.18, 26.3], [-4.58, 4.18, 27.7], [-4.81, 2.3, 27.86], [-4.49, 5.59, 6.5], [-4.48, 3.72, 6.63], [-5.98, 3.73, 7.99], [-4.48, -0.0, 9.39], [-4.48, 5.59, 9.85], [-5.97, 3.73, 10.74], [-5.98, -1.87, 11.19], [-4.48, 5.6, 12.57], [-5.98, -1.87, 13.96], [-5.98, 0.0, 14.41], [-4.48, -1.87, 15.32], [-4.48, 3.73, 15.77], [-5.98, 3.73, 17.15], [-4.48, 0.0, 18.54], [-4.48, 5.6, 18.99], [-2.99, 3.73, 19.9], [-2.99, 5.6, 20.34], [-4.48, 5.6, 21.73], [-5.98, -1.83, 23.12], [-5.97, 0.05, 23.56], [-4.48, -1.77, 24.47], [-4.48, 3.89, 25.0], [-6.02, 3.93, 26.33], [-4.39, 0.47, 27.59], [-4.52, -1.33, 28.08], [-1.5, 1.86, 6.5], [-1.5, -0.01, 6.63], [-2.99, -0.0, 7.99], [-1.5, 3.73, 9.39], [-1.5, 1.86, 9.85], [-2.99, -0.0, 10.74], [-2.99, 1.86, 11.19], [-1.49, 1.87, 12.57], [-2.99, 1.87, 13.96], [-2.99, 3.73, 14.41], [-1.49, 1.87, 15.32], [-1.49, 0.0, 15.77], [-2.99, 0.0, 17.15], [-1.49, 3.73, 18.54], [-1.49, 1.87, 18.99], [0.0, 0.0, 19.9], [0.0, 1.87, 20.34], [-1.49, 1.87, 21.73], [-2.99, 1.88, 23.12], [-2.99, 3.73, 23.62], [-1.5, 1.76, 24.48], [-1.49, -0.16, 24.84], [-2.98, -0.03, 26.23], [-1.46, 3.3, 27.72], [-1.8, 1.3, 28.09], [-1.5, 5.59, 6.5], [-1.5, 3.72, 6.63], [-2.99, 3.73, 7.99], [-1.5, -0.0, 9.39], [-1.5, 5.59, 9.85], [-2.99, 3.73, 10.74], [-2.99, 5.59, 11.19], [-1.49, 5.6, 12.57], [-2.99, 5.6, 13.96], [-2.99, 0.0, 14.41], [-1.49, 5.6, 15.32], [-1.49, 3.73, 15.77], [-2.99, 3.73, 17.15], [-1.49, 0.0, 18.54], [-1.49, 5.6, 18.99], [0.0, 3.73, 19.9], [0.0, 5.6, 20.34], [-1.49, 5.6, 21.73], [-2.99, 5.58, 23.11], [-2.98, -0.0, 23.52], [-1.49, 5.49, 24.48], [-1.52, 3.58, 25.01], [-3.0, 3.75, 26.42], [-1.52, -0.46, 27.56], [-1.03, 5.19, 28.01], [-7.48, -1.87, 6.5], [-7.47, 3.72, 6.63], [-0.0, 7.46, 7.99], [-7.47, -0.0, 9.39], [-7.47, -1.87, 9.85], [-8.96, 3.73, 10.74], [-8.97, -1.87, 11.19], [-7.47, -1.87, 12.57], [-8.97, -1.87, 13.96], [-8.97, 0.0, 14.41], [-7.47, -1.87, 15.32], [-7.47, 3.73, 15.77], [-8.97, 3.73, 17.15], [-7.47, 0.0, 18.54], [-7.47, -1.87, 18.99], [-5.98, 3.73, 19.9], [-5.98, -1.87, 20.34], [-7.47, -1.87, 21.73], [-0.0, 1.85, 23.12], [-8.96, -0.04, 23.6], [-7.48, -1.85, 24.46], [-7.47, 3.76, 24.9], [-0.03, 7.33, 26.26], [-7.41, 0.07, 27.7], [-7.66, -1.83, 28.07], [-7.48, 1.86, 6.5], [-7.47, -0.01, 6.63], [-0.0, 3.73, 7.99], [-7.47, 3.73, 9.39], [-7.47, 1.86, 9.85], [-8.96, -0.0, 10.74], [-8.97, 1.86, 11.19], [-7.47, 1.87, 12.57], [-8.97, 1.87, 13.96], [-8.97, 3.73, 14.41], [-7.47, 1.87, 15.32], [-7.47, 0.0, 15.77], [-8.97, 0.0, 17.15], [-7.47, 3.73, 18.54], [-7.47, 1.87, 18.99], [-5.98, 0.0, 19.9], [-5.98, 1.87, 20.34], [-7.47, 1.87, 21.73], [-8.96, 1.82, 23.12], [-8.97, 3.69, 23.54], [-7.47, 1.88, 24.48], [-7.47, 0.01, 24.95], [-8.95, -0.16, 26.36], [-7.57, 3.77, 27.68], [-7.25, 1.96, 28.06], [-0.26, 4.91, 51.06], [-6.98, 0.25, 51.07], [-6.98, 0.25, 48.75], [-0.26, 4.92, 48.74], [-0.26, 4.92, 46.42], [-6.98, 0.25, 46.42], [-6.98, 0.25, 44.07], [-0.26, 4.92, 44.07], [-0.26, 4.92, 41.72], [-6.98, 0.25, 41.72], [-6.98, 0.25, 39.37], [-0.26, 4.92, 39.37], [-0.26, 4.92, 37.02], [-6.98, 0.25, 37.02], [-6.98, 0.25, 34.67], [-0.26, 4.92, 34.67], [-0.24, 4.97, 32.3], [-6.98, 0.27, 32.27], [-6.84, 0.12, 29.97], [-0.36, 5.21, 29.87], [-1.75, 0.56, 51.06], [-8.48, 3.36, 51.07], [-8.48, 3.36, 48.75], [-1.75, 0.56, 48.74], [-1.75, 0.56, 46.42], [-8.48, 3.36, 46.42], [-8.48, 3.36, 44.07], [-1.75, 0.56, 44.07], [-1.75, 0.56, 41.72], [-8.48, 3.36, 41.72], [-8.48, 3.36, 39.37], [-1.75, 0.56, 39.37], [-1.75, 0.56, 37.02], [-8.48, 3.36, 37.02], [-8.48, 3.36, 34.67], [-1.75, 0.56, 34.67], [-1.74, 0.62, 32.36], [-8.45, 3.36, 32.28], [-8.64, 3.56, 29.89], [-1.84, 0.75, 30.05], [-3.24, 3.67, 51.06], [-1.01, 2.74, 51.07], [-1.0, 2.74, 48.75], [-3.25, 3.67, 48.74], [-3.25, 3.67, 46.42], [-1.01, 2.74, 46.42], [-1.01, 2.74, 44.07], [-3.25, 3.67, 44.07], [-3.25, 3.67, 41.72], [-1.01, 2.74, 41.72], [-1.01, 2.74, 39.37], [-3.25, 3.67, 39.37], [-3.25, 3.67, 37.02], [-1.01, 2.74, 37.02], [-1.01, 2.74, 34.67], [-3.25, 3.67, 34.67], [-3.24, 3.66, 32.41], [-0.95, 2.79, 32.37], [-1.03, 2.97, 30.02], [-3.19, 3.65, 30.23], [-4.74, -0.68, 51.06], [-2.5, 5.85, 51.07], [-2.5, 5.85, 48.75], [-4.74, -0.68, 48.74], [-4.74, -0.68, 46.42], [-2.5, 5.85, 46.42], [-2.5, 5.85, 44.07], [-4.74, -0.68, 44.07], [-4.74, -0.68, 41.72], [-2.5, 5.85, 41.72], [-2.5, 5.85, 39.37], [-4.74, -0.68, 39.37], [-4.74, -0.68, 37.02], [-2.5, 5.85, 37.02], [-2.5, 5.85, 34.67], [-4.74, -0.68, 34.67], [-4.75, -0.76, 32.35], [-2.48, 5.9, 32.39], [-2.53, 5.89, 30.11], [-4.72, -0.97, 30.02], [-6.23, 2.43, 51.06], [-4.0, 1.49, 51.07], [-3.99, 1.49, 48.75], [-6.24, 2.43, 48.74], [-6.24, 2.43, 46.42], [-3.99, 1.49, 46.42], [-3.99, 1.49, 44.07], [-6.24, 2.43, 44.07], [-6.24, 2.43, 41.72], [-3.99, 1.49, 41.72], [-3.99, 1.49, 39.37], [-6.24, 2.43, 39.37], [-6.24, 2.43, 37.02], [-3.99, 1.49, 37.02], [-3.99, 1.49, 34.67], [-6.24, 2.43, 34.67], [-6.25, 2.4, 32.32], [-4.05, 1.44, 32.38], [-3.95, 1.37, 30.1], [-5.99, 2.17, 29.64], [-7.73, -1.93, 51.06], [-5.49, 4.6, 51.07], [-5.49, 4.6, 48.75], [-7.73, -1.93, 48.74], [-7.73, -1.93, 46.42], [-5.49, 4.6, 46.42], [-5.49, 4.6, 44.07], [-7.73, -1.93, 44.07], [-7.73, -1.93, 41.72], [-5.49, 4.6, 41.72], [-5.49, 4.6, 39.37], [-7.73, -1.93, 39.37], [-7.73, -1.93, 37.02], [-5.49, 4.6, 37.02], [-5.49, 4.6, 34.67], [-7.73, -1.93, 34.67], [-7.73, -1.93, 32.31], [-5.55, 4.54, 32.32], [-5.38, 4.32, 29.96], [-7.88, -1.84, 29.99]], "largest_force_eV_per_A": 0.027}, "notes_on_the_results": {"warnings": ["The slab of CdO carries a field, by which its levels are put 0.17 eV lower at the interface than in its middle. The values are less sure for that.", "r²SCAN all but closes CdO's gap, so its edges are less sure.", "In r²SCAN's narrower gaps the two crystals' bands overlap, so charge that passes between them may make the offsets too small."]}, "run_times": ["structure search with the learned potential PET-MAD and D3 (270 atoms): 328 s on 16 vCPUs (Intel Xeon).", "r²SCAN+rVV10 potentials and edges of a bulk crystal in our DFT code, 2 runs (2 to 5 atoms): 6 to 11 s each on 16 vCPUs (AMD EPYC, Intel Xeon).", "HSE06 band edges of a bulk crystal in our DFT code, 2 runs (2 to 5 atoms): 5 to 6 s each on 16 vCPUs (AMD EPYC).", "r²SCAN+rVV10 relaxation of a slab in our DFT code, 3 runs (120 to 270 atoms): 81 to 482 s each on 16 vCPUs (AMD EPYC).", "r²SCAN+rVV10 single point of a slab in our DFT code (270 atoms): 356 s on 60 vCPUs (AMD EPYC).", "r²SCAN+rVV10 single point of a slab in our DFT code, 2 runs (120 to 150 atoms): 129 to 199 s each on 16 vCPUs (AMD EPYC)."]}